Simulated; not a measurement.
{"formula": "Cs2NiVSe4", "space_group": "C2/c", "property": "magnetic ground state among collinear orders", "method": {"name": "r²SCAN+rVV10", "program": "dft", "known_error": "On insulators without a U in our tests, it told rightly whether a magnet has a net moment or is an antiferromagnet in 124 of 135, missed measured ordered moments by 0.4 μB on average, and gave an order to 9 of 22 that really have none. Its competing phases and elements may have used any of our builds. Put on one zero, their energies agreed within 0.13 meV per atom in nine of ten, but about one magnetic run in fifty ended in another state."}, "notes": ["The moments are spins alone, and a site's is that within a sphere whose radius is about 0.4 of its atom's shortest bond.", "A label such as Se2 counts that element's sites, in the structure's order.", "r²SCAN's large moments can open a gap in a chalcogenide or pnictide of Fe, Co or Ni that is really a metal, as FeSe is, though a real gap may also be over twice as wide."], "caution": "Some of these results are doubtful; see the notes after them.", "values": {"magnetic_order": "antiferromagnetic", "kind_of_order_is_decided_in_this_method": true, "net_moment_μB_per_formula_unit": 0.0, "site_moments_μB": {"Ni": [0.88, -0.88], "V": [0.25, -0.25], "Se2": [0.05, -0.05], "Se1": [0.05, -0.05]}, "list_of_orders_from_another_structure_or_filling": [{"order": "spins opposed in all of the Ni–Ni pairs at 5.57 Å and 1/4 at 7.22 Å", "energy_meV_per_magnetic_atom": -3.3}, {"order": "spins opposed in all of the Ni–Ni pairs at 5.57 Å and 3/4 at 7.22 Å", "energy_meV_per_magnetic_atom": -3.2}, {"order": "spins opposed in none of the Ni–Ni pairs at 5.57 Å and half at 7.22 Å", "energy_meV_per_magnetic_atom": -0.3}, {"order": "the ground state's order (spins opposed in none of the Ni–Ni pairs at 5.57 Å and all at 7.22 Å)", "energy_meV_per_magnetic_atom": -0.2}, {"order": "parallel spins", "energy_meV_per_magnetic_atom": 0}]}, "structure": {"cell": {"a": 14.535, "b": 5.567, "c": 13.568, "beta": 116.96}, "sites": [["Cs", "8f", 0.1785, 0.2486, 0.096], ["Ni", "4e", 0, 0.012, 0.25], ["V", "4e", 0, 0.4995, 0.25], ["Se", "8f", 0.0609, 0.2536, 0.6563], ["Se", "8f", 0.132, 0.2626, 0.3717]], "relaxed_in": "r²SCAN+rVV10", "starting_structure": "a guess, made by putting other elements into another crystal's structure, and relaxing or resizing it with learned potentials"}, "ground_state": {"method": "r²SCAN+rVV10", "program": "dft", "energy_above_hull_meV_per_atom": 0}, "notes_on_the_results": {"notes": ["By their coarse meshes of k-points, the list's energies can be several meV off.", "The runs in the list of orders had another structure, spin state or filling of the orbitals than the ground state, so their energies don't measure the coupling of its spins.", "The crystal's relaxation began in space group Fddd with 16 atoms in the primitive cell, and didn't keep that symmetry.", "Spins are parallel out to 5.57 Å, and opposed in all of the Ni–Ni pairs at 6.79 Å and in none at 7.78 Å. The spins form alternating (001) layers, 6.0 Å apart.", "This is the lowest state found from 11 collinear starts. The list's distances and energies, per Ni, are from rougher runs with fewer k-points, on one structure from earlier in the search, far from the final one. With the two compared states relaxed and with the full k-points, this state lies 2.1 meV per Ni below parallel spins. The order that is lowest in the list ends 1.1 meV per Ni above this one.", "Parallel spins gain 31 meV per Ni by a distortion that changes the crystal's symmetry, to which an opposed order led, and the comparison allows for that."]}}